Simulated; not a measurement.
{"formula": "Ti6Ge2Sb", "space_group": "P-62m", "property": "orbital make-up of the electronic states", "method": {"name": "r²SCAN, with Löwdin's projections of the states", "program": "our DFT code", "known_error": "In our tests on 61 crystals, our DFT code and VASP agreed within 0.05 eV on a centre and 1 point on a share nine times in ten, but another choice of orbitals often changes a share by 10 to 60% of itself, and typically moves a centre by 0.1 eV, or by 0.3 for an early metal's d and 0.7 for a metal's p."}, "notes": ["Our DFT code projects the states on free atoms' orbitals, made orthogonal by Löwdin's method, and our own script averages over energy, so counts and shares are approximate.", "A shell's centre is the mean energy of the middle 80% of its filled states, over all its element's atoms, and its marks are the means around their 10% and 90% points. Its count includes its share of the bonds, so a formally empty shell has one too.", "Energies are from the Fermi level, and states are counted down to −17 eV. A shell may have gaps between its marks, so its centre is a mean and needn't be a level. Weight in a distant band can pull a mark far out, and the centre too.", "Densities of states are of both spins, and are converged to about 5%, except beside narrow peaks and in dips. Those at the Fermi level are averaged over about 0.1 eV, so beside a steep edge they take in its tail.", "The rest of the states lies in shells that aren't named, such as most elements' outer s, or in no orbital, as between the atoms. Most metals' empty p shells aren't projected on, so their neighbours' counts and shares take in part of that weight.", "These states are calculated without spin–orbit coupling, which would split Sb 5p."], "structure": {"cell": {"a": 7.029, "c": 3.618}, "sites": [["Ti", "3f", 0.2744, 0, 0], ["Ti", "3g", 0.5895, 0, 0.5], ["Ge", "2c", "1/3", "2/3", 0], ["Sb", "1b", 0, 0, 0.5]], "relaxed_in": "r²SCAN", "starting_structure": "a guess, made by putting other elements into a known structure and scaling its cell"}, "values": {"filled_shells": {"Ti 3d": {"electrons_per_atom": 3.0, "centre_eV": -1.47, "lower_mark_eV": -4.4, "upper_mark_eV": -0.3}, "Ge 4s": {"electrons_per_atom": 1.4, "centre_eV": -9.1, "lower_mark_eV": -9.8, "upper_mark_eV": -7.1}, "Ge 4p": {"electrons_per_atom": 3.3, "centre_eV": -2.98, "lower_mark_eV": -4.7, "upper_mark_eV": -1.7}, "Sb 5s": {"electrons_per_atom": 1.5, "centre_eV": -10.75, "lower_mark_eV": -11.5, "upper_mark_eV": -8.2}, "Sb 5p": {"electrons_per_atom": 3.7, "centre_eV": -4.06, "lower_mark_eV": -5.4, "upper_mark_eV": -2.4}}, "states_at_the_fermi_level_per_eV_per_atom": 0.45, "mean_states_per_eV_per_atom_in_ranges_from_the_fermi_level": {"−1.5 to 0 eV": 0.99, "−0.3 to 0 eV": 0.66, "0 to 0.3 eV": 0.35, "0 to 1.5 eV": 0.87}, "shares_at_the_fermi_level_percent": {"Ti 3d": 90, "Ge 4p": 4, "the rest": 5}, "states_at_the_fermi_level_per_eV_per_atom_of_its_element": {"Ti 3d": 0.6, "Ge 4s": 0.004, "Ge 4p": 0.085, "Sb 5s": 0.009, "Sb 5p": 0.016}}, "ground_state": {"method": "r²SCAN", "program": "our DFT code", "energy_above_hull_meV_per_atom": 81, "magnetic_order": "none"}, "notes_on_the_results": {"notes": ["Within 1.5 eV of the Fermi level the density of states, per eV and atom and averaged over about 0.1 eV, is highest (1.56) at +0.50 eV. It stays above half of that from +0.33 to +0.83 eV. Within 1.5 eV of the Fermi level it is lowest (0.31) at the lower end of that range."]}, "run_times": {"this_property": ["Our DFT code, r²SCAN single point with density of states (9 atoms, 360 k-points, 2,178-point k-mesh for the density of states): 22 s on 16 vCPUs (AMD EPYC)."]}}